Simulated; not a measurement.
{"subject": "Diffusion of Al's own atoms along the Σ7 (321)[-111] symmetric tilt boundary of Al (fcc)", "series": ["Solutes and the host's own atoms diffusing along the Σ7 (321)[-111] symmetric tilt boundary of Al (fcc), in which the moving element changes", "Diffusion of the host's own atoms along grain boundaries of Al (fcc), in which the boundary changes", "Diffusion of the host's own atoms along the Σ7 (321)[-111] symmetric tilt boundary of metals, in which the host changes"], "method": "Plane-wave PAW r²SCAN, at a cutoff of 300 eV, with no spin–orbit coupling, zero-point energy, tunnelling or entropy. The periodic cell has 208 sites and one defect, 10.2 Å from its images. Its size is fixed, as are the atoms at its second boundary, 14.3 Å away. The perfect crystal's cell has 108 sites, and meshes that are about as dense. A learned potential proposed the defect's forms and the hops between them, some of several atoms at once, within about 4.5 Å of the boundary. An optimiser of ours then relaxed on r²SCAN's forces the forms that might be lowest, and the forms and saddles of the lowest routes, aiming at 0.03 eV/Å, on 4 k-points and with a Gaussian smearing of 0.25 eV. Those runs had no spin. Each relaxed hop was traced from end to end, in steps that move no atom by more than about 1 Å, so a short one may have no points but its ends and its top. No frequencies were calculated. Each energy is a single point on 17 k-points, with a search for lower electronic states, extrapolated from a smearing of 0.15 eV. There the program solves a few k-points and interpolates to the rest, and the search's trials take a coarser mesh. The other methods are such single points on r²SCAN's deciding structures, on 17 k-points, scaled to their own volume of Al: PBEsol (300 eV, lengths × 1.0048) and RPBE (300 eV, lengths × 1.0177). Lengths, charges and moments are r²SCAN's. A route is a chain of hops that carries the defect on without end, at least partly along the named direction, and its migration barrier is its highest point over that defect's lowest form. An activation energy adds the cost of forming that defect, with the host's atoms taken from or given to the perfect crystal.", "known_errors": "In random cases without a gap, a second search, twice as hard and on another potential, changed the easiest direction's value by 0.03 eV on average (2% of the mean value), and by over 0.1 eV in 4 of 32, and the other direction's by 0.02 eV on average (1% of the mean value), and by over 0.1 eV in 3 of 32. In tests, mostly of metals' grain boundaries, a new search in a cell of about twice the area changed the easiest direction's value by 0.15 eV on average (8% of the mean value), and by over 0.1 eV in 7 of 12, and the other direction's by 0.13 eV on average (6% of the mean value), and by over 0.1 eV in 3 of 11. One ordered boundary or interface at 0 K isn't a real one, which is more disordered and has many routes.", "lab_check": "This sort missed its lab check, of activation energies in metals. Differences between guests in one metal were off by 0.41 eV, or 148% of their measured size. Differences between metals' self-diffusion were off by 0.50 eV, or 54% of their measured size. Most guests' measurements are of the triple product, which includes segregation, and were compared with the route's top over the guest in the perfect crystal. The median of three of our higher-energy boundaries stood for a polycrystal. Each was taken in its easiest direction, though a real polycrystal needs the harder ones too.", "clean_boundary": {"method": "r²SCAN", "crystal": "fcc", "sigma": 7, "disorientation_deg": 38.21, "energy_J_m2": 0.642, "excess_volume_A": 0.44, "work_of_separation_J_m2": 1.57, "roomiest_hole_radius_A": 2.24, "roomiest_hole_radius_in_the_bulk_A": 2.0, "repeat_in_coincidence_cells": 1, "found_by": "A search of 1,942 trials on interatomic potentials, ranked by the learned PET-MAD, varied the grains' slide, the boundary's number of atoms and its repeat, at the crystal's composition. r²SCAN relaxed the lowest candidates, and this is the lowest of those that ended soundly, or the simplest that ties with it."}, "in_the_perfect_crystal": [{"defect": "the Al vacancy", "searched": {"PET-MAD": {"starts": 5, "forms": 1, "paths": 1}, "r²SCAN": {"forms": 1, "paths": 1}}, "forms": [{"form": "A", "emptiest_Al_site_before_it_was_emptied": {"neighbours_A": {"Al": [2.82, 2.82, 2.82, 2.82, 2.82, 2.82, 2.82, 2.82, 2.82, 2.82, 2.82, 2.82]}, "next_atom_beyond_those_A": 3.99, "Voronoi_volume_A3": 15.9}, "nearest_atom_to_that_site_now_A": 2.78, "over_the_lowest_form_eV": {"r²SCAN": 0.0}}], "formation_energy_eV": {"r²SCAN": 0.74, "PBEsol": 0.76, "RPBE": 0.65}, "main_hops": [{"hop": 1, "between_forms": ["A", "A"], "atoms_that_move_A": [["Al", 2.74]], "Al_at_the_top": {"neighbours_A": {"Al": [2.58, 2.59, 2.59, 2.59, 3.06, 3.06, 3.06, 3.06]}, "next_atom_beyond_those_A": 3.7, "Voronoi_volume_A3": 19.9}, "top_over_its_two_ends_eV": {"r²SCAN": [0.77, 0.77]}, "top_over_the_lowest_form_eV": {"r²SCAN": 0.77}}], "lowest_route_in_any_direction": {"hops_in_a_repeat": 1, "repeat_A": 2.83, "highest_hop": 1, "migration_barrier_eV": {"r²SCAN": 0.77, "PBEsol": 0.63, "RPBE": 0.6}}}, {"defect": "the Al interstitial", "searched": {"PET-MAD": {"starts": 32, "forms": 1, "paths": 62}, "r²SCAN": {"forms": 1, "paths": 1, "further_tops_looked_at": 1}}, "forms": [{"form": "A", "Al_atom_farthest_off_a_site": {"neighbours_A": {"Al": [2.35, 2.48, 2.49, 2.49, 2.49, 2.78, 2.93, 2.93, 2.94, 2.95]}, "next_atom_beyond_those_A": 4.03, "Voronoi_volume_A3": 14.0, "from_the_nearest_Al_site_A": 1.18}, "host_atoms_well_off_their_sites": 2, "over_the_lowest_form_eV": {"r²SCAN": 0.0}}], "formation_energy_eV": {"r²SCAN": 3.59, "PBEsol": 3.03, "RPBE": 2.84}, "main_hops": [{"hop": 1, "between_forms": ["A", "A"], "atoms_that_move_A": [["Al", 1.16], ["Al", 0.9], ["Al", 0.9]], "Al_at_the_top": {"neighbours_A": {"Al": [2.39, 2.39, 2.47, 2.47, 2.58, 2.58, 2.87, 2.88]}, "next_atom_beyond_those_A": 3.49, "Voronoi_volume_A3": 14.0}, "top_over_its_two_ends_eV": {"r²SCAN": [0.14, 0.14]}, "top_over_the_lowest_form_eV": {"r²SCAN": 0.14}}], "lowest_route_in_any_direction": {"hops_in_a_repeat": 2, "repeat_A": 3.99, "highest_hop": 1, "migration_barrier_eV": {"r²SCAN": 0.14, "PBEsol": 0.11, "RPBE": 0.11}}}], "at_the_boundary": [{"defect": "the Al vacancy", "searched": {"PET-MAD": {"starts": 48, "forms": 16, "paths": 80}, "r²SCAN": {"forms": 9, "paths": 4, "further_tops_looked_at": 2}}, "forms": [{"form": "A", "emptiest_Al_site_before_it_was_emptied": {"height_A": 0.5, "neighbours_A": {"Al": [2.61, 2.67, 2.68, 2.7, 2.72, 2.72, 2.79, 2.8, 2.97, 3.15]}, "next_atom_beyond_those_A": 3.73, "Voronoi_volume_A3": 16.3}, "nearest_atom_to_that_site_now_A": 2.31, "over_the_lowest_form_eV": {"r²SCAN": 0.0}}, {"form": "B", "emptiest_Al_site_before_it_was_emptied": {"height_A": 1.19, "neighbours_A": {"Al": [2.68, 2.73, 2.73, 2.76, 2.77, 2.79, 2.88, 2.88, 2.93, 3.09, 3.35]}, "next_atom_beyond_those_A": 3.65, "Voronoi_volume_A3": 17.3}, "nearest_atom_to_that_site_now_A": 2.43, "over_the_lowest_form_eV": {"r²SCAN": 0.15}}, {"form": "C", "emptiest_Al_site_before_it_was_emptied": {"height_A": 0.7, "neighbours_A": {"Al": [2.67, 2.73, 2.73, 2.73, 2.76, 2.82, 2.82, 2.84, 2.97, 2.98, 3.22]}, "next_atom_beyond_those_A": 3.88, "Voronoi_volume_A3": 16.9}, "nearest_atom_to_that_site_now_A": 2.39, "over_the_lowest_form_eV": {"r²SCAN": 0.23}}, {"form": "D", "emptiest_Al_site_before_it_was_emptied": {"height_A": 2.99, "neighbours_A": {"Al": [2.67, 2.76, 2.79, 2.79, 2.79, 2.79, 2.83, 2.84, 2.87, 2.91, 2.93, 3.16]}, "next_atom_beyond_those_A": 3.91, "Voronoi_volume_A3": 16.1}, "nearest_atom_to_that_site_now_A": 2.37, "over_the_lowest_form_eV": {"r²SCAN": 0.27}}, {"form": "E", "emptiest_Al_site_before_it_was_emptied": {"height_A": 2.42, "neighbours_A": {"Al": [2.7, 2.79, 2.8, 2.8, 2.81, 2.82, 2.82, 2.83, 2.84, 2.87, 2.93]}, "next_atom_beyond_those_A": 3.65, "Voronoi_volume_A3": 16.6}, "nearest_atom_to_that_site_now_A": 2.51, "over_the_lowest_form_eV": {"r²SCAN": 0.29}}, {"form": "F", "emptiest_Al_site_before_it_was_emptied": {"height_A": 0.65, "neighbours_A": {"Al": [2.72, 2.72, 2.73, 2.87, 2.91, 2.91, 2.94, 2.94, 2.95, 2.98, 3.04, 3.35]}, "next_atom_beyond_those_A": 3.98, "Voronoi_volume_A3": 17.7}, "nearest_atom_to_that_site_now_A": 2.35, "over_the_lowest_form_eV": {"r²SCAN": 0.34}}, {"form": "G", "emptiest_Al_site_before_it_was_emptied": {"height_A": 3.36, "neighbours_A": {"Al": [2.77, 2.79, 2.8, 2.8, 2.82, 2.82, 2.83, 2.83, 2.84, 2.84, 2.86, 2.88]}, "next_atom_beyond_those_A": 3.95, "Voronoi_volume_A3": 15.9}, "nearest_atom_to_that_site_now_A": 2.64, "over_the_lowest_form_eV": {"r²SCAN": 0.37}}], "formation_energy_eV": {"r²SCAN": 0.35, "PBEsol": 0.36, "RPBE": 0.33}, "main_hops": [{"hop": 1, "between_forms": ["A", "B"], "atoms_that_move_A": [["Al", 2.06]], "Al_at_the_top": {"height_A": 0.03, "neighbours_A": {"Al": [2.66, 2.66, 2.69, 2.7, 2.86, 2.89, 3.16, 3.27]}, "next_atom_beyond_those_A": 3.41, "Voronoi_volume_A3": 20.1}, "top_over_its_two_ends_eV": {"r²SCAN": [0.32, 0.17]}, "top_over_the_lowest_form_eV": {"r²SCAN": 0.32}}, {"hop": 2, "between_forms": ["B", "C"], "atoms_that_move_A": [["Al", 2.21]], "Al_at_the_top": {"height_A": 0.74, "neighbours_A": {"Al": [2.64, 2.69, 2.75, 2.81, 2.9, 3.02, 3.11, 3.31]}, "next_atom_beyond_those_A": 3.57, "Voronoi_volume_A3": 21.0}, "top_over_its_two_ends_eV": {"r²SCAN": [0.21, 0.13]}, "top_over_the_lowest_form_eV": {"r²SCAN": 0.36}}, {"hop": 3, "between_forms": ["F", "C"], "atoms_that_move_A": [["Al", 2.39]], "Al_at_the_top": {"height_A": 0.37, "neighbours_A": {"Al": [2.69, 2.7, 2.79, 2.89, 2.92, 2.92, 2.99, 3.18, 3.29, 3.37]}, "next_atom_beyond_those_A": 3.48, "Voronoi_volume_A3": 20.3}, "top_over_its_two_ends_eV": {"r²SCAN": [0.06, 0.16]}, "top_over_the_lowest_form_eV": {"r²SCAN": 0.4}}, {"hop": 4, "between_forms": ["A", "F"], "atoms_that_move_A": [["Al", 2.26]], "Al_at_the_top": {"height_A": 0.39, "neighbours_A": {"Al": [2.62, 2.66, 2.72, 2.73, 2.91, 3.06, 3.14, 3.15]}, "next_atom_beyond_those_A": 3.51, "Voronoi_volume_A3": 20.3}, "top_over_its_two_ends_eV": {"r²SCAN": [0.41, 0.07]}, "top_over_the_lowest_form_eV": {"r²SCAN": 0.41}}], "lowest_route_along_[-111]": {"hops_in_a_repeat": 4, "repeat_A": {"[-111]": 4.61, "[1-45]": 4.31}, "highest_hop": 4, "migration_barrier_eV": {"r²SCAN": 0.41, "PBEsol": 0.39, "RPBE": 0.34}}, "lowest_route_along_[1-45]": {"hops_in_a_repeat": 4, "repeat_A": {"[-111]": 4.61, "[1-45]": 4.31}, "highest_hop": 4, "migration_barrier_eV": {"r²SCAN": 0.41, "PBEsol": 0.39, "RPBE": 0.34}}}, {"defect": "the Al interstitial", "searched": {"PET-MAD": {"starts": 160, "forms": 7, "paths": 196}, "r²SCAN": {"forms": 6, "paths": 1, "further_tops_looked_at": 5}}, "forms": [{"form": "A", "Al_atom_farthest_off_a_site": {"height_A": 0.66, "neighbours_A": {"Al": [2.48, 2.58, 2.6, 2.68, 2.72, 2.73, 2.78, 2.8, 2.89, 3.02]}, "next_atom_beyond_those_A": 3.58, "Voronoi_volume_A3": 15.3, "from_the_nearest_Al_site_A": 1.76}, "host_atoms_well_off_their_sites": 1, "over_the_lowest_form_eV": {"r²SCAN": 0.0}}, {"form": "B", "Al_atom_farthest_off_a_site": {"height_A": 0.75, "neighbours_A": {"Al": [2.5, 2.56, 2.57, 2.67, 2.75, 2.75, 2.77, 2.83, 2.99, 3.05]}, "next_atom_beyond_those_A": 3.3, "Voronoi_volume_A3": 15.4, "from_the_nearest_Al_site_A": 1.83}, "host_atoms_well_off_their_sites": 2, "over_the_lowest_form_eV": {"r²SCAN": 0.17}}, {"form": "C", "Al_atom_farthest_off_a_site": {"height_A": 0.43, "neighbours_A": {"Al": [2.49, 2.54, 2.58, 2.59, 2.59, 2.66, 2.72, 2.74, 2.78]}, "next_atom_beyond_those_A": 3.23, "Voronoi_volume_A3": 14.4, "from_the_nearest_Al_site_A": 2.03}, "host_atoms_well_off_their_sites": 1, "over_the_lowest_form_eV": {"r²SCAN": 0.39}}, {"form": "D", "Al_atom_farthest_off_a_site": {"height_A": 0.42, "neighbours_A": {"Al": [2.5, 2.54, 2.58, 2.6, 2.62, 2.69, 2.74, 2.78, 2.79]}, "next_atom_beyond_those_A": 3.29, "Voronoi_volume_A3": 14.8, "from_the_nearest_Al_site_A": 1.98}, "host_atoms_well_off_their_sites": 2, "over_the_lowest_form_eV": {"r²SCAN": 0.51}}, {"form": "E", "Al_atom_farthest_off_a_site": {"height_A": 0.72, "neighbours_A": {"Al": [2.49, 2.57, 2.6, 2.73, 2.76, 2.76, 2.77, 2.79, 2.94, 3.08]}, "next_atom_beyond_those_A": 3.39, "Voronoi_volume_A3": 15.4, "from_the_nearest_Al_site_A": 1.79}, "host_atoms_well_off_their_sites": 2, "over_the_lowest_form_eV": {"r²SCAN": 0.68}}, {"form": "F", "Al_atom_farthest_off_a_site": {"height_A": 1.64, "neighbours_A": {"Al": [2.44, 2.51, 2.54, 2.55, 2.57, 2.69, 2.81, 2.81, 3.0, 3.14]}, "next_atom_beyond_those_A": 3.9, "Voronoi_volume_A3": 14.5, "from_the_nearest_Al_site_A": 1.34}, "host_atoms_well_off_their_sites": 2, "over_the_lowest_form_eV": {"r²SCAN": 1.22}}], "formation_energy_eV": {"r²SCAN": 0.42, "PBEsol": 0.36, "RPBE": 0.33}, "main_hops": [{"hop": 1, "between_forms": ["A", "A"], "atoms_that_move_A": [["Al", 2.77], ["Al", 2.74], ["Al", 0.87], ["Al", 0.83]], "Al_at_the_top": {"height_A": 0.55, "neighbours_A": {"Al": [2.54, 2.55, 2.61, 2.64, 2.85, 2.89, 2.97, 3.02]}, "next_atom_beyond_those_A": 3.42, "Voronoi_volume_A3": 18.2}, "top_over_its_two_ends_eV": {"r²SCAN": [0.73, 0.73]}, "top_over_the_lowest_form_eV": {"r²SCAN": 0.73}}], "lowest_route_along_[-111]": {"hops_in_a_repeat": 1, "repeat_A": {"[-111]": 2.31, "[1-45]": 4.32}, "highest_hop": 1, "migration_barrier_eV": {"r²SCAN": 0.73, "PBEsol": 0.63, "RPBE": 0.56}}, "lowest_route_along_[1-45]": {"hops_in_a_repeat": 1, "repeat_A": {"[-111]": 2.31, "[1-45]": 4.32}, "highest_hop": 1, "migration_barrier_eV": {"r²SCAN": 0.73, "PBEsol": 0.63, "RPBE": 0.56}}}], "result": {"in the perfect crystal": {"carried_in_r²SCAN_by": "the Al vacancy", "activation_energy_eV": {"r²SCAN": 1.52, "PBEsol": 1.39, "RPBE": 1.24}}, "along [-111]": {"carried_in_r²SCAN_by": "the Al vacancy", "activation_energy_eV": {"r²SCAN": 0.75, "PBEsol": 0.76, "RPBE": 0.67}}, "along [1-45]": {"carried_in_r²SCAN_by": "the Al vacancy", "activation_energy_eV": {"r²SCAN": 0.75, "PBEsol": 0.76, "RPBE": 0.67}}, "easiest_direction_less_the_perfect_crystal_eV": {"r²SCAN": -0.76, "PBEsol": -0.63, "RPBE": -0.57}, "agreement": "The methods agree on the sign. In r²SCAN, PBEsol and RPBE the activation energy is lower along the boundary. They span 0.19 eV, or 25% of the largest.", "log10_rates": {"about": "The common logarithm of (kT/h) exp(−E/kT), per second, with that activation energy as E. The prefactor is assumed, and entropies and correlation are left out, so it may be off by a few powers of ten.", "at_100_C": {"easiest direction": {"r²SCAN": 2.8, "PBEsol": 2.6, "RPBE": 3.8, "spread": 1.2}, "perfect crystal": {"r²SCAN": -7.6, "PBEsol": -5.9, "RPBE": -3.9, "spread": 3.7}}, "at_400_C": {"easiest direction": {"r²SCAN": 7.5, "PBEsol": 7.5, "RPBE": 8.1, "spread": 0.6}, "perfect crystal": {"r²SCAN": 1.8, "PBEsol": 2.7, "RPBE": 3.9, "spread": 2.1}}}}, "structures": {"of": "the Al vacancy, at the boundary, relaxed in r²SCAN", "cell_A": [[9.2253, -4.3147, 0.0], [9.2253, 8.6294, 0.0], [0.0, 0.0, 28.6391]], "boundary_at_z_A": 14.32, "symbols": "Al Al Al Al Al Al Al Al Al Al Al Al Al Al Al Al Al Al Al Al Al Al Al Al Al Al Al Al Al Al Al Al Al Al Al Al Al Al Al Al Al Al Al Al Al Al Al Al Al Al Al Al Al Al Al Al Al Al Al Al Al Al Al Al Al Al Al Al Al Al Al Al Al Al Al Al Al Al Al Al Al Al Al Al Al Al Al Al Al Al Al Al Al Al Al Al Al Al Al Al Al Al Al Al Al Al Al Al Al Al Al Al Al Al Al Al Al Al Al Al Al Al Al Al Al Al Al Al Al Al Al Al Al Al Al Al Al Al Al Al Al Al Al Al Al Al Al Al Al Al Al Al Al Al Al Al Al Al Al Al Al Al Al Al Al Al Al Al Al Al Al Al Al Al Al Al Al Al Al Al Al Al Al Al Al Al Al Al Al Al Al Al Al Al Al Al Al Al Al Al Al Al Al Al Al Al Al", "lowest_form_A": [[0.85, 4.32, 0.5], [0.96, 1.6, 0.66], [-1.57, 3.04, 1.02], [3.22, 4.66, 1.96], [1.38, 3.29, 26.8], [1.42, 6.31, 27.45], [3.55, 4.68, 27.94], [7.77, 4.32, 0.5], [7.88, 1.6, 0.66], [5.35, 3.04, 1.02], [10.14, 4.66, 1.96], [8.3, 3.29, 26.8], [8.34, 6.31, 27.45], [10.47, 4.68, 27.94], [5.47, 8.63, 0.5], [5.58, 5.92, 0.66], [3.04, 7.36, 1.02], [7.83, 8.97, 1.96], [6.0, 7.6, 26.8], [6.04, 10.63, 27.45], [8.16, 8.99, 27.94], [12.38, 8.63, 0.5], [12.5, 5.92, 0.66], [9.96, 7.36, 1.02], [14.75, 8.97, 1.96], [12.91, 7.6, 26.8], [12.96, 10.63, 27.45], [15.08, 8.99, 27.94], [0.9, 6.21, 2.44], [0.89, 3.34, 3.0], [-1.38, 4.9, 3.43], [3.22, 6.48, 4.01], [3.22, 3.71, 4.59], [0.91, 5.24, 5.1], [0.91, 2.46, 5.65], [-1.38, 4.01, 6.17], [3.22, 5.55, 6.71], [0.92, 7.08, 7.27], [0.92, 4.31, 7.81], [0.92, 1.54, 8.33], [-1.36, 3.07, 8.87], [3.23, 4.61, 9.41], [0.93, 6.16, 10.0], [0.96, 3.38, 10.54], [-1.37, 4.89, 10.99], [3.23, 6.45, 11.55], [3.28, 3.75, 12.22], [1.01, 5.23, 12.73], [1.03, 2.48, 13.49], [-1.28, 3.91, 13.61], [1.31, 6.96, 14.95], [3.76, 5.55, 15.3], [-0.92, 3.98, 16.23], [1.37, 2.47, 16.57], [1.41, 5.23, 17.12], [3.65, 3.72, 17.69], [-0.93, 2.14, 18.28], [-0.93, 4.91, 18.86], [1.37, 3.38, 19.34], [1.37, 6.15, 19.88], [3.66, 4.61, 20.45], [-0.93, 3.07, 21.0], [1.37, 1.53, 21.52], [1.38, 4.3, 22.06], [1.38, 7.08, 22.6], [3.67, 5.54, 23.14], [-0.92, 4.0, 23.69], [1.38, 2.43, 24.19], [1.36, 5.23, 24.77], [3.71, 3.71, 25.27], [-0.93, 2.14, 25.82], [-0.91, 4.86, 26.57], [7.82, 6.21, 2.44], [7.81, 3.34, 3.0], [5.54, 4.9, 3.43], [10.14, 6.48, 4.02], [10.14, 3.71, 4.6], [7.83, 5.24, 5.1], [7.83, 2.45, 5.65], [5.54, 4.01, 6.17], [10.14, 5.55, 6.72], [7.84, 7.09, 7.24], [7.84, 4.31, 7.79], [7.85, 1.53, 8.33], [5.55, 3.07, 8.86], [10.14, 4.6, 9.41], [7.85, 6.18, 9.9], [7.87, 3.37, 10.48], [5.54, 4.9, 10.96], [10.15, 6.47, 11.52], [10.15, 3.72, 12.25], [7.86, 5.32, 12.48], [7.85, 2.28, 13.16], [5.69, 3.9, 13.63], [8.36, 4.3, 14.82], [8.24, 7.02, 14.96], [10.78, 5.55, 15.32], [5.98, 3.96, 16.27], [8.29, 2.39, 16.72], [8.3, 5.28, 17.3], [10.57, 3.71, 17.72], [5.98, 2.14, 18.3], [5.98, 4.91, 18.88], [8.29, 3.38, 19.38], [8.29, 6.17, 19.94], [10.59, 4.6, 20.45], [5.99, 3.07, 21.0], [8.3, 1.53, 21.52], [8.29, 4.3, 22.08], [8.3, 7.08, 22.61], [10.59, 5.54, 23.14], [6.0, 4.0, 23.7], [8.3, 2.43, 24.2], [8.28, 5.23, 24.77], [10.62, 3.71, 25.26], [5.99, 2.15, 25.82], [6.01, 4.86, 26.57], [5.52, 10.53, 2.44], [5.5, 7.66, 3.0], [3.23, 9.21, 3.43], [7.83, 10.8, 4.02], [7.83, 8.02, 4.59], [5.52, 9.55, 5.1], [5.53, 6.77, 5.64], [3.23, 8.32, 6.17], [7.83, 9.86, 6.72], [5.54, 11.4, 7.25], [5.53, 8.63, 7.79], [5.53, 5.84, 8.31], [3.24, 7.38, 8.86], [7.84, 8.93, 9.41], [5.55, 10.51, 9.91], [5.55, 7.69, 10.48], [3.21, 9.22, 10.96], [7.88, 10.77, 11.55], [7.82, 8.06, 12.26], [5.54, 9.65, 12.48], [5.5, 6.6, 13.16], [3.36, 8.25, 13.63], [6.03, 8.62, 14.82], [5.9, 11.33, 14.97], [8.42, 9.88, 15.36], [3.67, 8.28, 16.27], [5.96, 6.7, 16.71], [5.99, 9.59, 17.3], [8.26, 8.02, 17.72], [3.66, 6.44, 18.3], [3.67, 9.23, 18.89], [5.98, 7.69, 19.39], [5.99, 10.49, 19.93], [8.28, 8.93, 20.45], [3.68, 7.38, 21.0], [5.98, 5.84, 21.54], [5.99, 8.62, 22.07], [5.99, 11.4, 22.61], [8.28, 9.86, 23.14], [3.69, 8.32, 23.69], [5.99, 6.74, 24.2], [5.97, 9.55, 24.77], [8.32, 8.03, 25.27], [3.69, 6.46, 25.82], [3.7, 9.17, 26.57], [12.43, 10.53, 2.44], [12.42, 7.66, 3.0], [10.15, 9.22, 3.43], [14.75, 10.8, 4.02], [14.75, 8.02, 4.59], [12.44, 9.55, 5.1], [12.44, 6.77, 5.64], [10.15, 8.32, 6.17], [14.76, 9.86, 6.71], [12.46, 11.4, 7.24], [12.45, 8.63, 7.78], [12.45, 5.85, 8.32], [10.16, 7.4, 8.87], [14.77, 8.92, 9.41], [12.46, 10.5, 9.9], [12.47, 7.7, 10.47], [10.13, 9.26, 11.02], [14.79, 10.77, 11.52], [14.73, 8.07, 12.26], [12.45, 9.65, 12.48], [12.4, 6.62, 13.15], [10.27, 8.3, 13.62], [12.94, 8.63, 14.82], [12.78, 11.38, 14.93], [15.36, 9.91, 15.31], [10.58, 8.27, 16.27], [12.9, 6.72, 16.73], [12.9, 9.61, 17.29], [15.19, 8.04, 17.71], [10.6, 6.45, 18.31], [10.59, 9.26, 18.85], [12.9, 7.7, 19.38], [12.9, 10.49, 19.93], [15.21, 8.92, 20.45], [10.6, 7.39, 20.99], [12.9, 5.85, 21.54], [12.91, 8.62, 22.07], [12.91, 11.4, 22.61], [15.2, 9.85, 23.14], [10.61, 8.32, 23.69], [12.91, 6.74, 24.2], [12.89, 9.55, 24.77], [15.24, 8.03, 25.26], [10.61, 6.46, 25.82], [10.62, 9.17, 26.57]], "top_of_the_easiest_route_A": [[0.85, 4.32, 0.5], [0.96, 1.6, 0.66], [-1.57, 3.04, 1.02], [3.22, 4.66, 1.96], [1.38, 3.29, 26.8], [1.42, 6.31, 27.45], [3.55, 4.68, 27.94], [7.77, 4.32, 0.5], [7.88, 1.6, 0.66], [5.35, 3.04, 1.02], [10.14, 4.66, 1.96], [8.3, 3.29, 26.8], [8.34, 6.31, 27.45], [10.47, 4.68, 27.94], [5.47, 8.63, 0.5], [5.58, 5.92, 0.66], [3.04, 7.36, 1.02], [7.83, 8.97, 1.96], [6.0, 7.6, 26.8], [6.04, 10.63, 27.45], [8.16, 8.99, 27.94], [12.38, 8.63, 0.5], [12.5, 5.92, 0.66], [9.96, 7.36, 1.02], [14.75, 8.97, 1.96], [12.91, 7.6, 26.8], [12.96, 10.63, 27.45], [15.08, 8.99, 27.94], [0.9, 6.21, 2.43], [0.88, 3.34, 2.99], [-1.39, 4.9, 3.43], [3.2, 6.48, 4.01], [3.2, 3.7, 4.58], [0.89, 5.23, 5.09], [0.88, 2.44, 5.64], [-1.42, 4.0, 6.16], [3.18, 5.54, 6.7], [0.88, 7.07, 7.26], [0.88, 4.3, 7.79], [0.87, 1.52, 8.31], [-1.43, 3.06, 8.85], [3.18, 4.61, 9.36], [0.88, 6.15, 9.99], [0.87, 3.36, 10.48], [-1.43, 4.89, 10.98], [3.17, 6.44, 11.54], [3.18, 3.7, 12.02], [0.94, 5.18, 12.74], [0.8, 2.37, 13.22], [-1.4, 3.93, 13.6], [1.37, 6.89, 14.95], [4.0, 5.79, 15.41], [-0.9, 3.98, 16.22], [1.38, 2.42, 16.68], [1.46, 5.21, 17.13], [3.71, 3.74, 17.69], [-0.9, 2.16, 18.31], [-0.88, 4.93, 18.87], [1.42, 3.41, 19.36], [1.41, 6.17, 19.89], [3.7, 4.62, 20.45], [-0.89, 3.09, 21.01], [1.4, 1.55, 21.54], [1.4, 4.32, 22.07], [1.4, 7.09, 22.6], [3.69, 5.55, 23.15], [-0.9, 4.01, 23.7], [1.39, 2.44, 24.2], [1.37, 5.24, 24.77], [3.72, 3.72, 25.27], [-0.92, 2.15, 25.82], [-0.91, 4.86, 26.57], [7.81, 6.21, 2.43], [7.8, 3.34, 2.99], [5.53, 4.9, 3.43], [10.12, 6.48, 4.01], [10.12, 3.7, 4.59], [7.81, 5.23, 5.1], [7.81, 2.44, 5.64], [5.51, 4.0, 6.16], [10.1, 5.54, 6.71], [7.81, 7.08, 7.24], [7.8, 4.3, 7.79], [7.81, 1.52, 8.32], [5.5, 3.06, 8.84], [10.1, 4.58, 9.41], [7.8, 6.17, 9.92], [7.82, 3.35, 10.48], [5.48, 4.88, 10.96], [10.1, 6.42, 11.56], [10.1, 3.67, 12.27], [7.77, 5.25, 12.52], [7.72, 2.31, 13.17], [5.41, 3.84, 13.7], [8.46, 4.28, 14.82], [8.26, 7.0, 14.98], [10.8, 5.57, 15.37], [6.08, 4.03, 16.27], [8.36, 2.39, 16.73], [8.37, 5.29, 17.31], [10.62, 3.7, 17.73], [6.03, 2.17, 18.3], [6.03, 4.93, 18.9], [8.33, 3.39, 19.39], [8.33, 6.18, 19.95], [10.62, 4.62, 20.46], [6.02, 3.08, 21.01], [8.33, 1.54, 21.53], [8.32, 4.32, 22.08], [8.32, 7.09, 22.62], [10.61, 5.55, 23.16], [6.02, 4.01, 23.7], [8.31, 2.43, 24.2], [8.29, 5.24, 24.78], [10.64, 3.72, 25.27], [6.0, 2.15, 25.82], [6.01, 4.86, 26.57], [5.51, 10.52, 2.43], [5.49, 7.65, 2.99], [3.22, 9.21, 3.43], [7.81, 10.79, 4.01], [7.81, 8.02, 4.58], [5.5, 9.54, 5.09], [5.5, 6.76, 5.64], [3.2, 8.32, 6.17], [7.8, 9.85, 6.7], [5.5, 11.39, 7.24], [5.49, 8.61, 7.78], [5.5, 5.83, 8.31], [3.19, 7.38, 8.86], [7.78, 8.91, 9.39], [5.48, 10.48, 9.89], [5.5, 7.67, 10.46], [3.15, 9.21, 10.99], [7.79, 10.75, 11.51], [7.78, 8.03, 12.26], [5.49, 9.62, 12.48], [5.47, 6.59, 13.11], [3.35, 8.24, 13.65], [6.05, 8.6, 14.81], [5.84, 11.33, 14.95], [8.43, 9.9, 15.37], [3.71, 8.38, 16.31], [6.08, 6.78, 16.82], [6.04, 9.62, 17.3], [8.33, 8.06, 17.77], [3.71, 6.47, 18.31], [3.72, 9.26, 18.91], [6.02, 7.72, 19.42], [6.02, 10.51, 19.94], [8.32, 8.94, 20.48], [3.71, 7.4, 21.01], [6.01, 5.86, 21.55], [6.01, 8.64, 22.09], [6.02, 11.41, 22.62], [8.3, 9.87, 23.16], [3.71, 8.33, 23.7], [6.0, 6.75, 24.2], [5.99, 9.56, 24.78], [8.33, 8.03, 25.28], [3.69, 6.46, 25.83], [3.71, 9.17, 26.57], [12.43, 10.52, 2.43], [12.41, 7.65, 2.99], [10.14, 9.21, 3.43], [14.74, 10.79, 4.01], [14.73, 8.01, 4.58], [12.42, 9.54, 5.09], [12.41, 6.76, 5.63], [10.12, 8.31, 6.17], [14.72, 9.85, 6.7], [12.42, 11.39, 7.22], [12.41, 8.6, 7.77], [12.4, 5.83, 8.32], [10.11, 7.37, 8.87], [14.71, 8.91, 9.39], [12.4, 10.47, 9.86], [12.41, 7.67, 10.47], [10.06, 9.22, 10.98], [14.72, 10.76, 11.51], [14.67, 8.05, 12.21], [12.38, 9.63, 12.44], [12.4, 6.64, 13.2], [10.24, 8.28, 13.63], [12.94, 8.78, 14.82], [11.92, 12.26, 14.71], [15.36, 9.93, 15.4], [10.61, 8.29, 16.27], [12.93, 6.79, 16.74], [12.95, 9.63, 17.31], [15.24, 8.06, 17.73], [10.65, 6.47, 18.33], [10.63, 9.26, 18.89], [12.94, 7.73, 19.4], [12.95, 10.51, 19.94], [15.24, 8.94, 20.46], [10.64, 7.4, 21.01], [12.93, 5.86, 21.55], [12.94, 8.63, 22.08], [12.94, 11.41, 22.62], [15.23, 9.86, 23.16], [10.63, 8.33, 23.7], [12.92, 6.75, 24.21], [12.9, 9.56, 24.78], [15.25, 8.03, 25.27], [10.61, 6.46, 25.83], [10.63, 9.17, 26.57]]}, "run_times": ["search for forms and paths on the learned potential PET-MAD, 2 runs (207 to 209 atoms): 683 to 2,748 s each on 16 vCPUs (AMD EPYC).", "r²SCAN relaxations of forms, paths and saddles in the DFT code, 22 runs (107 to 209 atoms): 49 to 390 s each on 8 vCPUs (AMD EPYC, Intel Xeon).", "search for forms and paths on the learned potential PET-MAD, 13 runs (107 to 209 atoms): 2 to 695 s each on 8 vCPUs (AMD EPYC, Intel Xeon).", "r²SCAN single point, with a search for lower electronic states, in the DFT code, 19 runs (207 to 209 atoms): 16 to 27 s each on one H200.", "PBEsol stresses of the perfect crystal, for its lattice, in the DFT code (1 atoms): 4 s on 16 vCPUs (AMD EPYC).", "PBEsol single point, with a search for lower electronic states, in the DFT code, 5 runs (207 to 209 atoms): 15 to 23 s each on one H200.", "RPBE stresses of the perfect crystal, for its lattice, in the DFT code (1 atoms): 4 s on 16 vCPUs (AMD EPYC).", "RPBE single point, with a search for lower electronic states, in the DFT code, 5 runs (207 to 209 atoms): 13 to 22 s each on one H200.", "PBEsol single point, with a search for lower electronic states, in the DFT code (208 atoms): 104 s on 16 vCPUs (AMD EPYC).", "RPBE single point, with a search for lower electronic states, in the DFT code (208 atoms): 112 s on 16 vCPUs (AMD EPYC).", "r²SCAN single point, with a search for lower electronic states, in the DFT code, 5 runs (107 to 109 atoms): 74 to 95 s each on 8 vCPUs (AMD EPYC).", "PBEsol single point, with a search for lower electronic states, in the DFT code, 5 runs (107 to 109 atoms): 36 to 44 s each on 8 vCPUs (AMD EPYC).", "RPBE single point, with a search for lower electronic states, in the DFT code, 5 runs (107 to 109 atoms): 38 to 50 s each on 8 vCPUs (AMD EPYC)."]}